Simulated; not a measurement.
{"formula": "Cs2BO2(OH)", "space_group": "Pnma", "property": "band gap", "method": {"name": "HSE06, without phonons or spin–orbit coupling, but for the values that name the coupling", "program": "dft", "known_error": "In our tests on crystals other than halides to which it gave 4 to 6 eV, HSE06 missed 14 measured band gaps by 0.4 eV on average, nearly always too narrow, and 28 edges of absorption by as much, either way."}, "structure": {"cell": {"a": 9.633, "b": 4.716, "c": 11.539}, "sites": [["Cs", "4c", 0.0707, 0.25, 0.1173], ["Cs", "4c", 0.1648, 0.25, 0.441], ["H", "4c", 0.4418, 0.25, 0.769], ["B", "4c", 0.1556, 0.25, 0.7575], ["O", "4c", 0.0295, 0.25, 0.6859], ["O", "4c", 0.1405, 0.25, 0.874], ["O", "4c", 0.2762, 0.25, 0.6972]], "relaxed_in": "r²SCAN", "starting_structure": "a guess, made by putting other elements into another crystal's structure, and relaxing or resizing it with learned potentials"}, "values": {"band_gap_eV": 4.74, "gap_type": "direct", "valence_top_at": "Γ", "conduction_bottom_at": "Γ", "least_direct_gap_eV": 4.74, "band_gap_with_spin_orbit_eV": 4.74}, "ground_state": {"method": "r²SCAN", "program": "dft", "energy_above_hull_meV_per_atom": 0, "band_gap_eV": 3.74, "magnetic_order": "none"}, "notes_on_the_results": {"notes": ["Spin–orbit coupling doesn't change the gap in r²SCAN on this structure, and so is taken not to change HSE06's."]}, "run_times": {"this_property": ["HSE06 single point with band energies (28 atoms, 12 k-points, bands at 4 k-points): 26 s on 16 vCPUs (AMD EPYC).", "r²SCAN+SOC single point with band energies (28 atoms, 16 k-points, with a search for the band edges over many further k-points): 43 s on 16 vCPUs (Intel Xeon).", "Together these used 18 vCPU-minutes.", "Of these, the runs added for a study of the band edges with spin–orbit coupling (methods run: r²SCAN+SOC) used 11 vCPU-minutes.", "A calculation may also rest on runs that weren't added for it."]}}